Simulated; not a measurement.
{"property": "binding of a point defect to a dislocation", "host": "W", "host_structure": "bcc", "dislocation": "⟨100⟩ edge dislocation", "burgers_vector": "⟨100⟩, 3.15 Å long", "line": "⟨011⟩", "glide_plane": "{011}", "defect": "interstitial C", "series": ["Interstitials at the ⟨100⟩ edge dislocation in W, by defect", "Interstitial C at the dislocations of W, by dislocation", "Interstitial C at the ⟨100⟩ edge dislocation in bcc elements, by host"], "definition": "The defect's energy in the perfect crystal less that at its best place found at the core, each over the same cell without it, so that a positive value means attraction. The defect is defined by the atoms added and removed, and may take any shape.", "cell": "A periodic cell of 588 atoms, 8.9 Å long along the line, has two straight dislocations of opposite sign. Each lies 20 Å from the nearest other, and the cell was strained to cancel its mean normal stresses across the line, which leaves shear stresses of up to 0.7 GPa. One dislocation takes the defect.", "method": "Plane-wave PAW DFT in our DFT code, at 0 K, with no vibrations or spin–orbit coupling. Every run has a cutoff of 330 eV (the middle of its fade, and below the program's default for many elements), with our DFT code's larger frozen core for W, and Gaussian smearing of 0.25 eV. PBEsol relaxed the structures, at its own lattice. The values in r²SCAN and RPBE are single points on those, scaled to each one's own volume. Each supercell's energy follows our DFT code's search for lower electronic states, magnetic ones included. The reference is a perfect supercell of 252 atoms with the same length along the line. Forces are under 0.02 eV/Å, with the atoms over 11 Å across the line from the defect held, on a 1×1×2 k-mesh that is shifted by a quarter step. Half-shifted meshes of 2×2×7 and 3×3×7 in the two cells, run from the same moments with no new search, change PBEsol's binding by -0.01 eV, which is added to each method's value. They also decide between places within 0.08 eV.", "search": "At the core the learned potential PET-MAD made 88 relaxations, from unlike hollows and other places and from random leaps. DFT relaxed 3 structures: the lowest of those. The perfect crystal was searched likewise, with 1 in DFT.", "known_errors": "This kind of calculation narrowly missed its check against measurements. r²SCAN gave 9 of 13 bindings within a factor of 1.5 (median error 18%), while H in Al, N in Fe, O in Ta and Ag in Al were 36 to 70% too weak. Differences between like cases had 13 of 16 signs right, but a median error of 53%, where 50% was allowed. That covers only the hosts Al, Fe, Ni, Cu, Ag, Ta and W. In a test with embedded-atom potentials, this cell bound a vacancy 3% more strongly in W and 0% more strongly in Fe than a cell over twice as wide. In 5 DFT repeats, a line at least half as long again changed the binding by 0.015 eV (3%) on average. In 11 random cases, a search twice as wide and from another seed changed none by over 0.03 eV (3%). On nine bindings in Al, Cu, Mo and W, eight of them in smaller cells, r²SCAN in VASP differed by 0.012 eV (2%) on average, and by at most 0.035 eV (9%). On 27 in Al, Nb and Ta it differed by 0.029 eV (4%) on average, and most for Fe, whose moments differed too: by 0.12 eV (14%) in Ta, and by 0.23 eV in Nb, where our DFT code found no binding. In 58 tests of r²SCAN, PBEsol and RPBE on small cells, these settings gave forces within 0.5% of those at 600 eV with the default cores.", "binding_energy_eV": {"PBEsol": 3.02, "r²SCAN": 3.14, "RPBE": 2.86}, "agreement": "All find attraction. They span 0.28 eV, or 9% of their mean size.", "by_place": {"about": "PBEsol's binding at each unlike place that it relaxed, on the relaxations' mesh, plus the finer meshes' change of the best place's binding. So the other rows can be 0.1 eV off.", "columns": ["x from the core's middle (Å)", "y", "the clean site's volume (% over the crystal's)", "nearest atoms", "binding (eV)"], "rows": [[-0.8, 3.1, 15.0, "6 W at 2.09–2.17 Å", 3.02], [-1.0, 1.0, 16.1, "6 W at 2.12–2.30 Å", 2.28]]}, "structures_in_PBEsol": {"about": "Of the main states. Atoms are given in Å from the guest, with z along the line, and at the core y normal to {011}. The crystal's nearest neighbours are 2.73 Å apart. An interstitial's clean site is the six nearest atoms of the clean cell. A Löwdin charge depends on its basis, and suits only a comparison of the two places.", "clean_core": {"atoms_unlike_the_crystal's_by_common_neighbour_analysis_in_4.46_ang_of_line": {"other": 10}}, "at_the_core": {"ang_from_the_core's_middle": 3.3, "side": "away from the extra half-plane (stretched)", "clean_site's_Voronoi_volume_percent_over_the_crystal's": 15.0, "nearest_atoms": "6 W at 2.09–2.17 Å", "host_atoms_that_moved_over_0.3_bonds": 0, "Lowdin_charge_e": -0.74, "moment_added_to_the_cell_muB": 0.0, "atoms": ["C 0.00 0.00 0.00", "W 2.09 -0.07 0.00", "W -0.77 -1.98 0.00", "W -2.13 0.27 0.00", "W 0.13 -0.04 2.16", "W 0.13 -0.05 -2.16", "W 0.00 2.17 0.00", "W 1.73 2.19 -2.23", "W 1.74 2.19 2.23", "W -1.71 2.30 -2.23", "W -1.71 2.30 2.23", "W -2.29 -1.86 2.24", "W -2.29 -1.86 -2.24", "W 2.36 -2.07 -2.26", "W 2.36 -2.07 2.26"]}, "in_the_perfect_crystal": {"nearest_atoms": "6 W at 1.94–2.18 Å", "host_atoms_that_moved_over_0.3_bonds": 0, "Lowdin_charge_e": -0.69, "moment_added_to_the_cell_muB": 0.0, "atoms": ["C 0.00 0.00 0.00", "W 0.00 -1.37 1.38", "W 0.00 1.37 -1.37", "W 1.54 -1.09 -1.08", "W -1.54 1.09 1.08", "W -1.54 -1.09 -1.08", "W 1.54 1.09 1.08", "W 0.00 -1.11 -3.33", "W 0.00 1.11 3.33", "W 0.00 -3.37 -1.08", "W 0.00 3.37 1.08", "W -3.16 1.14 -1.14", "W 3.16 -1.13 1.14", "W -3.16 -1.14 1.14", "W 3.16 1.14 -1.14", "W -1.61 1.13 -3.40", "W 1.61 -1.13 3.40", "W 1.61 1.14 -3.40", "W -1.61 -1.14 3.40", "W 1.61 -3.41 1.14", "W -1.61 3.41 -1.14", "W -1.61 -3.41 1.15", "W 1.61 3.41 -1.15"]}}, "run_times": ["PBEsol relaxation of the host alone in the dipole's cell, with a search for lower electronic states, in our DFT code (588 atoms): 131 s on one H200.", "a search of a defect's sites and shapes, with the learned potential PET-MAD, 2 runs (252 to 588 atoms): 382 to 537 s each on 16 vCPUs (AMD EPYC).", "PBEsol relaxation of the defect in the dipole's cell, with a search for lower electronic states, in our DFT code, 3 runs (589 atoms): 120 to 154 s each on one H100.", "PBEsol single point of the host alone in the dipole's cell, on a finer mesh, in our DFT code (588 atoms): 66 s on one H200.", "PBEsol single point of the defect in the dipole's cell, on a finer mesh, in our DFT code (589 atoms): 80 s on one H100.", "r²SCAN single point of the defect in the dipole's cell, with a search for lower electronic states, in our DFT code (589 atoms): 181 s on one H100.", "r²SCAN single point of the host alone in the dipole's cell, with a search for lower electronic states, in our DFT code (588 atoms): 182 s on one H200.", "RPBE single point of the defect in the dipole's cell, with a search for lower electronic states, in our DFT code (589 atoms): 100 s on one H100.", "RPBE single point of the host alone in the dipole's cell, with a search for lower electronic states, in our DFT code (588 atoms): 100 s on one H200.", "PBEsol relaxation of the host alone in the perfect supercell, with a search for lower electronic states, in our DFT code (252 atoms): 553 s on 16 vCPUs (AMD EPYC).", "PBEsol relaxation of the defect in the perfect supercell, with a search for lower electronic states, in our DFT code (253 atoms): 27 s on one H100.", "PBEsol single point of the host alone in the perfect supercell, on a finer mesh, in our DFT code (252 atoms): 38 s on one H200.", "PBEsol single point of the defect in the perfect supercell, on a finer mesh, in our DFT code (253 atoms): 29 s on one H100.", "r²SCAN single point of the defect in the perfect supercell, with a search for lower electronic states, in our DFT code (253 atoms): 36 s on one H100.", "r²SCAN single point of the host alone in the perfect supercell, with a search for lower electronic states, in our DFT code (252 atoms): 1,137 s on 16 vCPUs (AMD EPYC).", "RPBE single point of the defect in the perfect supercell, with a search for lower electronic states, in our DFT code (253 atoms): 23 s on one H100.", "RPBE single point of the host alone in the perfect supercell, with a search for lower electronic states, in our DFT code (252 atoms): 642 s on 16 vCPUs (AMD EPYC)."]}